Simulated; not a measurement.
{"formula": "ZrNbSe4", "space_group": "C2/m", "property": "plasma frequency and Fermi velocity", "method": {"name": "r²SCAN+rVV10", "program": "The DFT code and BoltzTraP2 26.3.1", "known_error": "In our tests on 28 metals, its plasma frequencies missed the measured ones by 13% in the median and were mostly too high, most of all in the magnets Fe and FeSn, at 1.7 and 2.6 times the measured."}, "notes": ["BoltzTraP2 interpolated the bands from 414 irreducible k-points. The sums over the Fermi surface are at 300 K, without spin–orbit coupling. The plasma frequency is Drude's, unscreened. All electrons are taken to have one mean free path λ, which isn't calculated. Correlations that make electrons heavier are left out."], "values": {"plasma_frequency_eV": 3.24, "rms_fermi_velocity_1e5_m_per_s": 4.88, "resistivity_times_mean_free_path_1e-16_ohm_m2": 23.5, "lowest_plasma_frequency_eV": 1.21, "highest_plasma_frequency_eV": 4.11, "resistivity_times_mean_free_path_along_best_axis_1e-16_ohm_m2": 15.2, "resistivity_times_mean_free_path_along_worst_axis_1e-16_ohm_m2": 157}, "structure": {"cell": {"a": 13.903, "b": 3.621, "c": 6.307, "beta": 116.6}, "sites": [["Zr", "2a", 0, 0, 0], ["Nb", "2d", 0, 0.5, 0.5], ["Se", "4i", 0.1292, 0, 0.7879], ["Se", "4i", 0.3694, 0, 0.6955]], "relaxed_in": "r²SCAN+rVV10", "starting_structure": "a guess, made by putting other elements into a structure that a learned potential had relaxed, and scaling its cell"}, "ground_state": {"method": "r²SCAN+rVV10", "program": "dft", "energy_above_hull_meV_per_atom": 60, "magnetic_order": "none"}, "notes_on_the_results": {"notes": ["The plasma frequency is 4.11 eV along b, 3.61 along c and 1.21 normal to the bc plane, with a root mean square of 3.24. On their own k-mesh, these sums have 0.40 states per eV and atom at the Fermi level.", "The resistivity times λ is 15.2 × 10⁻¹⁶ Ω m² along b, 18.0 along c and 157 normal to the bc plane, with a harmonic mean of 23.5."]}, "run_times": {"this_property": ["r²SCAN+rVV10 single point with band energies, 3 runs (6 atoms, 384 k-points): from 9 s (bands at 146 k-points) to 14 s (bands at 320 k-points) on 16 vCPUs (AMD EPYC), summing to 34 s.", "BoltzTraP2, band interpolation and Boltzmann transport, 2 runs (6 atoms, 4 bands): 4 s (146 irreducible k-points) and 5 s (414 irreducible k-points) on 4 vCPUs (AMD EPYC).", "Together these used 9.7 vCPU-minutes."]}}